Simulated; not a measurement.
{"formula": "InTeAt", "space_group": "P2_1/c", "property": "relaxed structure and formation energy", "method": {"name": "r²SCAN+rVV10", "program": "our DFT code", "known_error": "On layered crystals in our tests, it missed measured formation enthalpies by 0.08 eV per atom and volumes by 1.9% on average."}, "notes": ["A learned potential took the relaxation's first steps, and DFT finished it. No distortion of lower symmetry was looked for, except any that an order of spins or orbitals brings, so the crystal may be unstable against one.", "The values with spin–orbit coupling rest on a further run, with no atom moved. All the others leave it out. In our tests on six compounds, our DFT code and VASP differed by 0.01 eV per atom on average in the coupling's effect on the formation energy.", "The hull is built from a list of measured and predicted phases of these elements, in the same method. Most of those were relaxed by a learned potential and then loosely by DFT, which in a few left the potential's cell as it was.", "Nearly all the compounds of At from which the hull is built are copies of like elements' compounds, so a missing competing phase is likelier than usual.", "Spin–orbit coupling, left out unless a result names it, is strong in At. In our r²SCAN tests it raised four astatides' formation energies by 0.2 eV per At atom, lowered KAtF₄'s by as much, and narrowed the astatides' gaps by up to 0.9 eV.", "Astatine has no stable isotope, so this crystal is radioactive.", "The gap in r²SCAN+rVV10 is typically 20 to 30% too narrow, by our tests.", "With spin–orbit coupling a gap in r²SCAN+rVV10 is usually too narrow, so it needn't be nearer the real one than the gap without."], "values": {"formation_energy_eV_per_atom": -0.442, "energy_above_hull_meV_per_atom": 0, "band_gap_eV": 1.66, "gap_is_direct": true, "least_direct_gap_eV": 1.66, "density_g_per_cm3": 6.19, "volume_Å3_per_atom": 40.46, "magnetic_order": "none", "formation_energy_with_spin_orbit_eV_per_atom": -0.401, "band_gap_with_spin_orbit_eV": 0.98, "least_direct_gap_with_spin_orbit_eV": 0.99, "dimensions_of_bonding": 2, "is_polar": false, "nearest_neighbours_Å": {"In–Te": 2.8, "In–At": 2.81}, "neighbours": {"In": "3 Te (1 at 2.80, 1 at 2.84 and 1 at 2.86 Å) and 1 At at 2.81 Å [InTe₃At tetrahedron, angles 98 to 125°]", "Te": "3 In (1 at 2.80, 1 at 2.84 and 1 at 2.86 Å)", "At": "1 In at 2.81 Å"}, "shortest_distances_of_other_pairs_Å": {"In–In": 3.74}, "lowest_mixture_of_other_formulas": [{"formula": "In2Te3", "space_group": "Cc", "share_of_atoms": 0.556, "formation_energy_eV_per_atom": -0.42, "structure_is_from": "our own calculations"}, {"formula": "InAt3", "space_group": "C2/m", "share_of_atoms": 0.444, "formation_energy_eV_per_atom": -0.417, "structure_is_by_analogy": true}], "energy_above_that_mixture_meV_per_atom": -24}, "structure": {"cell": {"a": 8.376, "b": 7.746, "c": 8.41, "beta": 117.16}, "sites": [["In", "4e", 0.0402, 0.1973, 0.3947], ["Te", "4e", 0.1804, 0.6424, 0.9318], ["At", "4e", 0.3488, 0.1111, 0.1127]], "relaxed_in": "r²SCAN+rVV10", "before_relaxation": {"source": "a guess, made by putting other elements into another crystal's structure, with its cell estimated from like compounds, by learned potentials and a fit to DFT's volumes", "space_group": "P2_1/c", "cell": {"a": 8.603, "b": 7.758, "c": 8.49, "beta": 117.38}, "sites": [["In", "4e", 0.0505, 0.1947, 0.4026], ["Te", "4e", 0.1665, 0.6529, 0.9262], ["At", "4e", 0.3598, 0.1247, 0.1221]]}}, "notes_on_the_results": {"notes": ["Through its 3 Te, In shares an edge with 1 In, and corners with 4 In (In–Te–In 98 to 104°). That count leaves out At.", "The strongest bonds, judged by their lengths, form layers, and the shortest contact between those is Te–At at 4.06 Å.", "The formation energy is relative to fcc In, trigonal Te and solid At₂ (a calculated form, as the solid has never been made).", "Another structure of this formula, one built by analogy with a form of InTeCl, in space group P2_1/c too but with its atoms arranged differently, lies 38 meV per atom above the crystal.", "The relaxed crystal is itself among the listed phases, one built by analogy with a form of InTeI.", "No moments survive from a start with parallel spins.", "The band gap is direct, at Γ."]}, "run_times": {"relaxation_and_ground_state": ["The learned potential PET-MAD, first guess at the structure, which DFT may not use (12 atoms): 9 s on 4 vCPUs (Intel Xeon).", "Our DFT code, r²SCAN+rVV10 single point, 2 runs (12 atoms): 22 s (16 k-points) and 79 s (3×3×3 k-mesh, spin-polarised) on 4 vCPUs (AMD EPYC).", "Our DFT code, r²SCAN+rVV10 relaxation, 2 runs (12 atoms): 56 s (90 k-points, 2 steps) and 6.7 min (3×3×3 k-mesh, 30 steps) on 16 vCPUs (Intel Xeon).", "Our DFT code, r²SCAN+rVV10 single point with band energies (12 atoms, 3×3×3 k-mesh, bands at 73 k-points): 37 s on 16 vCPUs (Intel Xeon).", "Our DFT code, r²SCAN+rVV10 single point with band energies (12 atoms, 3×3×3 k-mesh, bands at 5 k-points): 31 s on 4 vCPUs (AMD EPYC).", "Our DFT code, r²SCAN+rVV10+SOC single point with band energies, 2 runs (12 atoms, 16 k-points): 3.3 min (bands at 14 k-points) and 23 min (with a search for the band edges over many further k-points) on 16 vCPUs (Intel Xeon).", "Together these used 9.4 vCPU-hours."]}}